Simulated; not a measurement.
{"property": "energy of a planar fault in a random alloy", "host": "Cu", "host_structure": "fcc", "alloy": "Cu(1−x)Pt(x) at x = 0.5", "fault": "midpoint of the slip by 1/6[1 1 -2] on (1 1 1)", "series": ["The midpoint of the slip by 1/6[1 1 -2] on (1 1 1) in fcc Cu(1−x)Pt(x)"], "definition": "The energy is the excess over the same cell before it slips, for each unit of area. The midpoint lies at or near the top of the slip's barrier. It's the mean over six planes, each slipped in turn, with no atoms changing places, and so with no segregation. The alloy is taken as random, in the host's structure, and needn't be stable so.", "method": "r²SCAN, with plane waves and PAW, in a leaning periodic cell of 72 atoms with no vacuum, and one fault in its 13 Å. The cell is a special quasirandom one of our own making, with as many guests in each plane, annealed so that their pairs, and the changes in those on slipping, are near a random alloy's. Its volume and atoms were relaxed. After each slip the atoms and the cell's height relaxed again, with each atomic plane's centre held sideways. The plane waves faded out smoothly about a cutoff of 570 eV, with Gaussian smearing of 0.2 eV, and energies are taken to zero width. It was relaxed on 3×3×2 k-points, and its energy is on 6×6×4. The DFT code's search for lower electronic states ran on each final structure, on the coarser mesh, and included magnetic ones. PBEsol and RPBE repeated every slip as single points on r²SCAN's structures, at 360 and 360 eV. The structures were scaled by 0.997 for PBEsol and 1.027 for RPBE, which brings the pure host to that functional's own volume. There is no spin–orbit coupling, and no vibration or temperature. r²SCAN took 3 such cells, from different seeds, and the energy is their mean. The other methods took the first alone, and add r²SCAN's change from that to the mean. The details below are the first's.", "known_errors": "The energy of slip hasn't been checked against measurements. Denser k-meshes moved three metallic alloys' energies by about 2 mJ/m² or less, which is up to a third of a small one. Six pure metals in this short cell were within 3 mJ/m² of their own records, which is 16% for Ag. Dilute cells from different seeds can be alike, and then understate the error. ", "fault_energy_mJ_per_m2": {"r2SCAN": 227, "PBEsol": 241, "RPBE": 211}, "agreement": "The methods agree on the sign. They span 30, or 13% of their mean size.", "by_cell_r2SCAN_mJ_per_m2": [221, 237, 221], "by_slip_mJ_per_m2": {"r2SCAN": [206, 239, 221, 237, 215, 211], "PBEsol": [217, 260, 232, 250, 229, 227], "RPBE": [197, 219, 203, 215, 203, 198]}, "standard_deviation_of_single_slips_r2SCAN_mJ_per_m2": 13.7, "at_the_fault_r2SCAN": {"on_the_coarser_mesh_mJ_per_m2": 225, "expansion_along_the_normal_ang": 0.06, "bonds_across_a_plane": {"Cu–Cu": {"count": 6.7, "mean_ang": 2.636}, "Cu–Pt": {"count": 15.0, "mean_ang": 2.701}, "Pt–Pt": {"count": 8.8, "mean_ang": 2.803}}}, "before_the_slip_r2SCAN": {"a_ang": 3.786, "a_over_the_host's": 1.0588, "bonds_in_the_cell": {"Cu–Cu": {"count": 108.0, "mean_ang": 2.645}, "Cu–Pt": {"count": 216.0, "mean_ang": 2.67}, "Pt–Pt": {"count": 108.0, "mean_ang": 2.728}}, "mean_bader_charges_e": {"Cu": 0.3, "Pt": -0.3}, "cell_ang": [[8.031, -4.637, 0.0], [0.0, 9.273, 0.0], [0.0, 0.0, 13.115]], "atoms_ang": ["Cu 1.301 0.774 1.127", "Pt 2.555 3.023 1.095", "Pt 4.004 0.744 1.006", "Pt 5.317 3.144 1.048", "Cu 6.663 0.720 1.103", "Pt -0.012 7.739 1.113", "Pt 1.271 5.365 1.160", "Pt 2.659 -1.546 1.076", "Cu 4.017 5.430 1.075", "Cu 5.362 -1.531 1.080", "Cu 6.720 -3.836 1.106", "Cu -0.070 3.053 1.149", "Cu 2.632 1.518 3.252", "Pt 3.942 3.871 3.290", "Pt 5.422 1.524 3.274", "Pt 6.792 3.907 3.323", "Cu -0.007 6.205 3.300", "Cu 1.340 -0.727 3.333", "Pt 2.591 6.195 3.387", "Pt 3.977 -0.750 3.302", "Pt 5.391 -3.048 3.187", "Cu 6.723 -0.772 3.230", "Cu 0.037 1.565 3.222", "Cu 1.276 3.818 3.267", "Cu 0.071 -0.053 5.479", "Pt 1.345 2.218 5.379", "Cu 2.647 -0.056 5.494", "Pt 3.994 2.255 5.475", "Pt 5.327 -0.024 5.542", "Cu 6.759 2.326 5.488", "Pt 0.035 4.713 5.377", "Cu 1.330 7.027 5.481", "Cu 2.668 4.648 5.481", "Cu 3.971 -2.290 5.497", "Pt 5.372 4.642 5.477", "Pt 6.711 -2.304 5.418", "Cu 1.397 0.712 7.616", "Pt 2.719 3.034 7.675", "Cu 3.993 0.711 7.679", "Pt 5.429 3.046 7.682", "Cu 6.690 0.775 7.645", "Cu 0.063 7.758 7.606", "Pt 1.371 5.527 7.599", "Cu 2.713 -1.495 7.611", "Pt 4.030 5.512 7.701", "Cu 5.317 -1.526 7.662", "Pt 6.745 -3.895 7.669", "Pt 0.003 3.105 7.644", "Cu 2.681 1.530 9.857", "Cu 4.063 3.890 9.861", "Pt 5.231 1.533 9.856", "Cu 6.681 3.884 9.849", "Pt -0.023 6.246 9.803", "Pt 1.456 -0.778 9.786", "Cu 2.696 6.197 9.834", "Cu 4.014 -0.790 9.772", "Cu 5.339 -3.110 9.858", "Pt 6.606 -0.800 9.833", "Pt 0.033 1.517 9.852", "Pt 1.412 3.866 9.846", "Pt 0.058 0.021 12.044", "Cu 1.360 2.296 12.029", "Cu 2.704 0.029 11.977", "Cu 3.959 2.295 11.997", "Cu 5.319 -0.012 12.015", "Pt 6.630 2.324 12.010", "Pt -0.013 4.608 12.083", "Cu 1.349 6.957 11.998", "Pt 2.754 4.612 12.016", "Pt 4.000 -2.278 11.947", "Cu 5.356 4.655 11.998", "Pt 6.660 -2.343 12.124"]}, "run_times": ["r²SCAN relaxation of the perfect crystal, in the DFT code (1 atoms): 12 s on 8 vCPUs (AMD EPYC).", "r²SCAN relaxation and single point of the perfect alloy, in the DFT code, 3 runs (72 atoms): 1,100 to 1,356 s each on 16 vCPUs (AMD EPYC).", "r²SCAN relaxation and single point of the alloy, slipped on one plane, in the DFT code, 18 runs (72 atoms): 818 to 1,269 s each on 16 vCPUs (AMD EPYC).", "PBEsol search for the perfect crystal's volume, in the DFT code (1 atoms): 4 s on 8 vCPUs (AMD EPYC).", "PBEsol single points on r²SCAN's structures, in the DFT code, 7 runs (72 atoms): 199 to 250 s each on 16 vCPUs (AMD EPYC).", "RPBE search for the perfect crystal's volume, in the DFT code (1 atoms): 6 s on 8 vCPUs (AMD EPYC).", "RPBE single points on r²SCAN's structures, in the DFT code, 7 runs (72 atoms): 196 to 303 s each on 16 vCPUs (AMD EPYC)."]}